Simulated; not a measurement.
{"formula": "Tl2Sn(PO4)2", "space_group": "P-3", "property": "effective masses", "method": {"name": "r²SCAN without spin–orbit coupling or phonons, as the bare bands' conductivity masses, averaged over each edge's carriers at 300 K", "program": "The DFT code and BoltzTraP2 26.3.1"}, "notes": ["A carrier's mass is the harmonic mean over directions.", "The distance to the next band is the least at one k-point, among the states within 0.1 eV of the edge.", "Spin–orbit coupling on its heavy atoms can change the masses markedly.", "Coordinates of k are in the reciprocal axes of the conventional cell.", "The remaining notes are on the crystal's structure and ground state.", "The gap in r²SCAN is typically 20 to 30% too narrow, by our tests.", "With spin–orbit coupling a gap in r²SCAN is usually too narrow, so it needn't be nearer the real one than the gap without."], "caution": "Some of these results are doubtful; see the notes after them.", "values": {"electron_mass_mₑ": 1.1, "electron_masses_by_direction_mₑ": {"in the ab plane": 0.77, "along c": 7.5}, "electron_density_of_states_mass_mₑ": 3.0, "effective_density_of_conduction_states_at_300_K_per_cm3": 1.3e+20, "conduction_bottom_at": "L", "distance_to_the_next_conduction_band_eV": 0.89, "hole_mass_mₑ": 4.0, "hole_masses_by_direction_mₑ": {"in the ab plane": 3.1, "along c": 11}, "hole_density_of_states_mass_mₑ": 10, "effective_density_of_valence_states_at_300_K_per_cm3": 8e+20, "valence_top_at": "near k = (0.31, 0.31, 0.05)", "distance_to_the_next_valence_band_eV": 0.0}, "structure": {"cell": {"a": 4.97, "c": 9.744}, "sites": [["Tl", "2d", "1/3", "2/3", 0.3586], ["Sn", "1a", 0, 0, 0], ["P", "2d", "1/3", "2/3", 0.8241], ["O", "2d", "1/3", "2/3", 0.6681], ["O", "6g", 0.0579, 0.3567, 0.876]], "relaxed_in": "r²SCAN", "starting_structure": "a guess, made by putting other elements into another crystal's structure, and relaxing or resizing it with learned potentials"}, "ground_state": {"method": "r²SCAN", "program": "dft", "energy_above_hull_meV_per_atom": 0, "magnetic_order": "none"}, "notes_on_the_results": {"on_the_method": {"known_error": "We have no test on bands as narrow as its holes', whose masses depend strongly on the functional, and whose real carriers often hop as small polarons."}}, "run_times": {"this_property": ["r²SCAN single point with band energies, 2 runs (13 atoms, 48 k-points): 8 s (bands at 1 k-point) and 14 s (bands at 58 k-points) on 4 vCPUs (Intel Xeon).", "r²SCAN single point with band energies, 4 runs (13 atoms, 48 k-points): from 14 s (bands at 275 k-points) to 24 s (bands at 320 k-points) on 16 vCPUs (Intel Xeon), summing to 74 s.", "BoltzTraP2, band interpolation and Boltzmann transport (13 atoms, 3 bands, 552 irreducible k-points): 6 s on 4 vCPUs (AMD EPYC).", "Together these used 22 vCPU-minutes."]}}